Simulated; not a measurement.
{"title": "Diffusion of F through Rh, as an interstitial", "series": ["F in elemental metals, between the sites", "Light impurities in Rh, between the sites"], "method": "Plane-wave PAW DFT in VASP 6.6.1, in a neutral periodic cell of the ideal crystal, of fixed size, with no spin–orbit coupling. The supercells have no spin, though PBEsol tested the guest's main structures for a moment. The learned potentials PET-OMat-S 1.0 and PET-MAD-S 1.6 proposed structures and shaped the optimiser's steps, and give none of the values. r²SCAN relaxed them with quicker settings: a coarse 2×2×2 k-mesh, a smearing of 0.2 eV, a cutoff of 400 eV, and softer PAW datasets, some with fewer semicore shells. Those also gave the guest's force constants, by central differences with the host held still. Its final energies are single points at 500 eV, with the recommended or harder datasets, on a 5×5×5 mesh in the coarse mesh's density (Harris's energy), extrapolated from a smearing of 0.1 eV to none. For those each structure was given any symmetry that it had within 0.1 Å, and stretched to those datasets' lattice, which was relaxed at 800 eV. r²SCAN+rVV10, PBEsol and RPBE gave single points at those structures on the coarse mesh, stretched to each one's own lattice (for r²SCAN+rVV10 only to first order, by the pressure), and take r²SCAN's correction for the mesh and its force constants. Each relaxed its own gases and elements.", "search": "Between them the potentials found 6 forms and tried 45 paths. r²SCAN's runs on those that could matter numbered 3 for single points, 1 for relaxations and 2 for searches for saddles. Each new saddle that converged was followed down to its ends. Twenty random cases were searched again, harder and from another seed but with the same potentials. They gave no path that was over 0.02 eV (1%) lower. The guest may push out a host atom that stays near, but the crystal has no other defect. In a real film, grain boundaries are often much faster than the lattice.", "definitions": "A migration barrier is the highest saddle of the lowest path found on which the guest can travel without end in those directions, over its lowest form. Directions are on the conventional cell's three axes. The diffusivity is a lone interstitial's, from harmonic transition-state theory for each hop found, summed over the crystal's network of them. It counts only the guest's own vibrations, and leaves out the host's, tunnelling, recrossing, expansion, melting and changes of phase. The theory fails where a barrier is under a few kT, and an error of 0.1 eV is 0.75 decades at 400 °C. The activation energy and D₀ are those of the tangent to ln D against 1/kT. The permeability is the interstitials' steady flux times a film's thickness, with 1 bar of each named gas on one side and no guest on the other. It assumes a dilute solution, surfaces in equilibrium with the gases, and that no compound of the guest forms, so under a reactive gas it's only a coefficient, to be scaled down to the guest's real activity. A relaxation volume is the defect's swelling of the crystal at a fixed shape: the rise in the cell's pressure times its volume, over the bulk modulus for an even scaling of the perfect crystal. A free crystal's can differ much where the crystal is anisotropic or its atoms shift under pressure, and a small one even in sign. The strain energy is roughly what the even swelling would release, and hasn't been taken off.", "known_errors": "We found no sound measurement for this sort of guest and host, so these values are unchecked. In tests, a still finer mesh moved barriers by up to 0.04 eV (3%) in eight cases, harder datasets at 600 eV by up to 0.01 eV (1%) in six, and a self-consistent density by as much in five. The fine mesh's own correction can be 0.2 eV (about 10%), so the path that the coarse one chose may not be quite the lowest. The cell's size wasn't tested. Relaxation volumes come from the coarse mesh, and were up to 12% off for five interstitials, and probably about 20% for copper's vacancy, though one doubtful test gave 50%. A hop that seemed to lie well under the highest had only one single point, which can miss its top.", "host": {"name": "Rh", "structure": "face-centred cubic", "space_group": "Fm-3m (225)", "r²SCAN lattice constants, Å": [3.806, 3.806, 3.806], "r²SCAN bulk modulus, under a uniform stretch with no relaxation, GPa": 282, "supercell": "108 sites, about 11 Å or more from their images"}, "traps": "In r²SCAN, a vacancy binds this guest by 3.26 eV. With vacancies in equilibrium, r²SCAN has only about 10^-13 of the guests as interstitials at 400 °C. So a measured diffusivity would be that much lower, unless the guest moves faster with vacancies, which wasn't calculated. Such traps lower the effective diffusivity, but not the steady permeation by interstitials.", "values": {"migration barrier in all three dimensions, eV": {"static": {"r²SCAN": 1.03, "r²SCAN+rVV10": 1.04, "PBEsol": 0.98, "RPBE": 0.81}, "with zero-point energies": {"r²SCAN": 0.97, "r²SCAN+rVV10": 0.99, "PBEsol": 0.93, "RPBE": 0.76}}, "agreement": "r²SCAN, r²SCAN+rVV10, PBEsol and RPBE put the lowest static barrier from 0.81 to 1.04 eV, a spread of 22% of r²SCAN's value.", "diffusivity": {"log₁₀ D, with D in m²/s": {"100 °C": {"r²SCAN": -20.5, "r²SCAN+rVV10": -20.7, "PBEsol": -19.9, "RPBE": -17.5}, "400 °C": {"r²SCAN": -14.4, "r²SCAN+rVV10": -14.5, "PBEsol": -14.1, "RPBE": -12.8}, "800 °C": {"r²SCAN": -11.6, "r²SCAN+rVV10": -11.6, "PBEsol": -11.3, "RPBE": -10.5}}, "activation energy at 400 °C, eV": {"r²SCAN": 1.02, "r²SCAN+rVV10": 1.03, "PBEsol": 0.97, "RPBE": 0.8}, "log₁₀ D₀ at 400 °C, with D₀ in m²/s": {"r²SCAN": -6.8, "r²SCAN+rVV10": -6.8, "PBEsol": -6.8, "RPBE": -6.8}}, "log₁₀ of the permeability, in atoms m⁻¹ s⁻¹": {"under F₂": {"100 °C": {"r²SCAN": -28.4, "r²SCAN+rVV10": -29.4, "PBEsol": -37.2, "RPBE": -31.5}, "400 °C": {"r²SCAN": -7.8, "r²SCAN+rVV10": -8.4, "PBEsol": -12.8, "RPBE": -9.6}, "800 °C": {"r²SCAN": 1.7, "r²SCAN+rVV10": 1.4, "PBEsol": -1.4, "RPBE": 0.6}}, "under HF and H₂": {"100 °C": {"r²SCAN": -65.8, "r²SCAN+rVV10": -66.8, "PBEsol": -74.4, "RPBE": -67.2}, "400 °C": {"r²SCAN": -28.7, "r²SCAN+rVV10": -29.3, "PBEsol": -33.5, "RPBE": -29.5}, "800 °C": {"r²SCAN": -11.5, "r²SCAN+rVV10": -11.8, "PBEsol": -14.4, "RPBE": -12.0}}}}, "the lowest form, in r²SCAN": {"form": "The guest lies 1.65 Å from the nearest site, which is one of Rh.", "guest's nearest atoms' distances, Å": {"Rh": [1.99, 1.99, 1.99, 1.99]}, "guest's Bader charge, e": -0.64, "guest's Bader volume, Å³": 7.1, "quanta of the guest's vibrations, meV": [57, 57, 57], "relaxation volume, Å³": 14.8, "strain energy of the fixed cell, eV": 0.13, "atoms around the guest (x y z from it, Å)": "Rh 1.15 1.15 1.15; Rh -1.15 -1.15 1.15; Rh 1.15 -1.15 -1.15; Rh -1.15 1.15 -1.15; Rh 0.95 0.95 -2.86; Rh -0.95 -0.95 -2.86; Rh 0.95 -0.95 2.86; Rh -0.95 0.95 2.86; Rh -2.86 0.95 0.95; Rh 2.86 -0.95 0.95; Rh 0.95 -2.86 0.95; Rh -0.95 2.86 0.95; Rh -2.86 -0.95 -0.95; Rh 2.86 0.95 -0.95; Rh 0.95 2.86 -0.95; Rh -0.95 -2.86 -0.95"}, "the highest saddle for travel in all three dimensions, in r²SCAN": {"on a hop in which": "the guest moves 1.65 Å", "form": "The guest lies 1.84 Å from the nearest site, which is one of Rh.", "guest's nearest atoms' distances, Å": {"Rh": [2.12, 2.12, 2.12, 2.2, 2.2, 2.2]}, "guest's Bader charge, e": -0.7, "guest's Bader volume, Å³": 7.0, "quanta of the guest's vibrations across the path, meV": [33, 34], "relaxation volume, Å³": 14.9, "strain energy of the fixed cell, eV": 0.13, "atoms around the guest (x y z from it, Å)": "Rh 0.08 -0.08 2.12; Rh -2.12 -0.08 -0.08; Rh 0.08 2.12 -0.08; Rh 0.08 -0.08 -2.19; Rh 2.19 -0.08 -0.08; Rh 0.08 -2.19 -0.08; Rh -1.82 1.82 1.82; Rh -1.83 1.83 -1.95; Rh 1.95 1.83 1.83; Rh -1.83 -1.95 1.83; Rh 1.96 1.84 -1.96; Rh -1.84 -1.96 -1.96; Rh 1.96 -1.96 1.84; Rh 1.96 -1.96 -1.96"}, "path": {"about": "These hops can be repeated without end, with any steps between forms that differ by under 0.35 Å, which are taken to have no barrier and aren't listed. Energies here are r²SCAN's with the quicker settings, which can be 0.1 eV or more off, over form A, which is the lowest. A form with no energy wasn't fully relaxed in DFT, and its shape may be a learned potential's.", "forms": {"A": {"energy, eV": 0.0, "form": "The guest lies 1.65 Å from the nearest site, which is one of Rh.", "guest's nearest atoms' distances, Å": {"Rh": [1.99, 1.99, 1.99, 1.99]}}, "B": {"energy, eV": null, "form": "The guest lies 1.9 Å from the nearest site, which is one of Rh.", "guest's nearest atoms' distances, Å": {"Rh": [2.14, 2.15, 2.15, 2.15, 2.15, 2.15]}}}, "hops": [{"from": "A", "to": "B", "in which": "the guest moves 1.65 Å", "top, eV": 1.05}, {"from": "B", "to": "A", "in which": "the guest moves 1.65 Å", "top, eV": 1.05}]}, "run_times": ["a perfect crystal, relaxed in r²SCAN in VASP, 3 runs (1 atoms): 52 to 137 s each on 32 vCPUs (AMD EPYC, Intel Xeon).", "a perfect crystal, relaxed in PBEsol in VASP, 2 runs (1 atoms): 45 to 50 s each on 32 vCPUs (AMD EPYC).", "a perfect crystal, relaxed in RPBE in VASP, 2 runs (1 atoms): 49 s each on 32 vCPUs (AMD EPYC).", "a perfect crystal, relaxed in r²SCAN+rVV10 in VASP, 2 runs (1 atoms): 92 to 98 s each on 32 vCPUs (AMD EPYC).", "a reference gas, relaxed in r²SCAN in VASP, with its vibrations, 3 runs (2 atoms): 197 to 355 s each on 16 vCPUs (AMD EPYC, Intel Xeon).", "a reference gas, relaxed in PBEsol in VASP, with its vibrations, 3 runs (2 atoms): 142 to 195 s each on 16 vCPUs (AMD EPYC, Intel Xeon).", "a reference gas, relaxed in RPBE in VASP, with its vibrations, 3 runs (2 atoms): 90 to 153 s each on 16 vCPUs (AMD EPYC).", "a reference gas, relaxed in r²SCAN+rVV10 in VASP, with its vibrations, 3 runs (2 atoms): 550 to 829 s each on 16 vCPUs (AMD EPYC).", "single points in r²SCAN and r²SCAN+rVV10 in VASP, with Bader charges by critic2, and r²SCAN's levels on the fine mesh, 3 runs (108 to 109 atoms): 3,563 to 4,785 s each on 32 vCPUs (AMD EPYC, Intel Xeon).", "a PBEsol single point in VASP, on the coarse mesh, 3 runs (108 to 109 atoms): 982 to 1,161 s each on 16 vCPUs (AMD EPYC, Intel Xeon).", "a RPBE single point in VASP, on the coarse mesh, 3 runs (108 to 109 atoms): 1,003 to 1,622 s each on 16 vCPUs (AMD EPYC, Intel Xeon).", "a search for forms and paths with the learned potential PET-OMat-S 1.0, which only proposes structures (109 atoms): 311 s on 8 vCPUs (Intel Xeon).", "a search for forms and paths with the learned potential PET-MAD-S 1.6, which only proposes structures (109 atoms): 605 s on 8 vCPUs (Intel Xeon).", "the choice of the next runs, with any further paths from the learned potential PET-OMat-S 1.0, 4 runs: 2 to 115 s each on 4 vCPUs (AMD EPYC).", "a r²SCAN single point in VASP, to screen a proposed structure, 3 runs (109 atoms): 856 to 1,484 s each on 16 vCPUs (AMD EPYC, Intel Xeon).", "a r²SCAN relaxation in VASP, with the guest's force constants (109 atoms): 1,745 s on 32 vCPUs (AMD EPYC).", "a r²SCAN search for a saddle in VASP, with the guest's force constants and a descent to its ends, 2 runs (109 atoms): 2,196 to 14,355 s each on 32 vCPUs (AMD EPYC, Intel Xeon).", "PBEsol single points in VASP, with and without spin, 2 runs (109 atoms): 1,928 to 2,018 s each on 16 vCPUs (AMD EPYC, Intel Xeon)."]}